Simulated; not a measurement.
{"property": "energy of slip along a plane", "host": "Ru", "host_structure": "hcp", "slip": "slip by 1/3[1 -1 0 0] on (0 0 0 1)", "condition": "+2% of biaxial strain", "series": ["The slip by 1/3[1 -1 0 0] on (0 0 0 1) in hcp Ru, by biaxial strain"], "definition": "It's the generalised stacking-fault energy: the excess over the perfect crystal, for each unit of area, as the crystal above a plane slips on that below. Its highest value is the unstable fault energy, and isn't a dislocation's Peierls barrier. On the straight path the atoms and the cell relax only along the normal. No atom relaxes along the vector, and the plane keeps its smallest cell, so a lower route may exist. The strain lies in the fault's plane, and the crystal is free along the normal.", "method": "r²SCAN, with plane waves and PAW, in a leaning periodic cell of 10 atoms with no vacuum, and one slip plane in its 21 Å. The learned potential PET-MAD mapped 77 shifts, up to 0.6 Å to either side of the straight path, in the unstrained neutral crystal. It found no route over 4% lower, and r²SCAN's top fell by under 2% when it was shaken and freed sideways. The plane waves faded out smoothly about a cutoff of 450 eV, with Gaussian smearing of 0.2 eV, and energies are taken to zero width. It was relaxed on 17×17×2 k-points, and its energy is on 31×31×4. The DFT code's search for lower electronic states ran on each final structure, and included magnetic ones. PBEsol, RPBE and LDA repeated the highest points and the end as single points on r²SCAN's structures, at 360, 360 and 360 eV. The structures were scaled by 0.996 for PBEsol, 1.011 for RPBE and 0.990 for LDA, which brings the pure host to that functional's own volume. There is no spin–orbit coupling, and no vibration or temperature. Neighbours are listed out to 3.22 Å, or to 1.22 times the nearest one's distance if that is more.", "known_errors": "The energy of slip hasn't been checked against measurements. Cells half as long again moved six curves' tops by 0.3% on average. A search on a wider grid, with about four times the points, found no lower unbroken path for any of 20 curves drawn at random. The effect of strain or of carriers hasn't been checked against measurements.", "geometry_r2SCAN": {"vector_in_the_printed_cells_ang": [0.0, 1.592, 0.0], "its_length_ang": 1.592, "gap_between_the_atomic_planes_ang": 2.108}, "straight_path": {"highest_energy_mJ_per_m2": {"r2SCAN": 1039, "PBEsol": 1062, "RPBE": 926, "LDA": 1102}, "agreement": "The methods agree on the sign. They span 176, or 17% of their mean size.", "its_share_of_the_vector": 0.58, "steepest_slope_r2SCAN_GPa": 18.49, "curve_r2SCAN": {"share_of_the_vector": [0.1, 0.2, 0.3, 0.4, 0.5, 0.58, 0.6, 0.7, 0.8, 0.9, 1.0], "energy_mJ_per_m2": [100, 347, 636, 873, 1009, 1039, 1036, 975, 872, 777, 739], "restoring_stress_GPa": [11.8, 17.83, 17.12, 11.83, 4.88, -0.35, -1.49, -5.72, -6.89, -4.71, 0.0], "expansion_along_the_normal_ang": [0.01, 0.03, 0.06, 0.09, 0.11, 0.12, 0.12, 0.11, 0.1, 0.09, 0.09], "shortest_distance_across_the_plane_ang": ["Ru–Ru 2.61", "Ru–Ru 2.60", "Ru–Ru 2.62", "Ru–Ru 2.64", "Ru–Ru 2.66", "Ru–Ru 2.67", "Ru–Ru 2.67", "Ru–Ru 2.67", "Ru–Ru 2.68", "Ru–Ru 2.69", "Ru–Ru 2.73"]}, "at_the_highest_point_r2SCAN": {"on_the_coarser_mesh_mJ_per_m2": 1055, "nearest_inequivalent_atoms": [{"element": "Ru", "height_ang": -5.32, "neighbours_ang": "3 Ru at 2.632, 3 Ru at 2.654, 6 Ru at 2.758", "bader_charge_e": 0.0}, {"element": "Ru", "height_ang": -3.22, "neighbours_ang": "3 Ru at 2.620, 3 Ru at 2.632, 6 Ru at 2.758", "bader_charge_e": 0.02}, {"element": "Ru", "height_ang": -1.14, "neighbours_ang": "3 Ru at 2.620, 2 Ru at 2.669, 6 Ru at 2.758, 1 Ru at 3.213", "bader_charge_e": -0.02}], "cell_ang": [[2.758, 0.0, 0.0], [1.379, 2.389, 0.0], [0.0, 0.924, 21.2]], "atoms_ang": ["Ru 1.379 0.796 0.981", "Ru 2.758 1.593 3.104", "Ru 1.379 0.796 5.200", "Ru 2.758 1.593 7.281", "Ru 1.379 1.720 9.562", "Ru 2.758 2.516 11.644", "Ru 1.379 1.720 13.739", "Ru 2.758 2.516 15.862", "Ru 1.379 1.720 17.972", "Ru 2.758 2.516 20.072"]}}, "energy_at_the_straight_path's_end_mJ_per_m2": {"r2SCAN": 739, "PBEsol": 727, "RPBE": 647, "LDA": 754}, "perfect_crystal_r2SCAN": {"space_group": "P6_3/mmc (194)", "unstrained_cell_to_which_the_indices_refer": {"a_ang": 2.704, "b_ang": 2.704, "c_ang": 4.263, "alpha": 90.0, "beta": 90.0, "gamma": 120.0}, "bulk_modulus_at_fixed_shape_and_sites_GPa": 338, "stress_xx_yy_zz_GPa_tension_positive": [12.4, 12.4, 0.0], "atoms": [{"element": "Ru", "neighbours_ang": "6 Ru at 2.642, 6 Ru at 2.758", "bader_charge_e": 0.0}]}, "run_times": ["r²SCAN relaxation of the perfect crystal, in the DFT code (2 atoms): 19 s on 8 vCPUs (AMD EPYC).", "a search of paths of slip on the learned potential PET-MAD (6 atoms): 23 s on 16 vCPUs (AMD EPYC).", "r²SCAN single points of the perfect crystal, in the DFT code (10 atoms): 43 s on 8 vCPUs (AMD EPYC).", "r²SCAN relaxations and single points along a slip, in the DFT code, 3 runs (10 atoms): 110 to 1,029 s each on 16 vCPUs (AMD EPYC).", "PBEsol search for the perfect crystal's volume, in the DFT code (2 atoms): 7 s on 8 vCPUs (AMD EPYC).", "PBEsol single points on r²SCAN's structures, in the DFT code (10 atoms): 77 s on 16 vCPUs (AMD EPYC).", "RPBE search for the perfect crystal's volume, in the DFT code (2 atoms): 9 s on 8 vCPUs (AMD EPYC).", "RPBE single points on r²SCAN's structures, in the DFT code (10 atoms): 82 s on 16 vCPUs (AMD EPYC).", "LDA search for the perfect crystal's volume, in the DFT code (2 atoms): 7 s on 8 vCPUs (AMD EPYC).", "LDA single points on r²SCAN's structures, in the DFT code (10 atoms): 88 s on 16 vCPUs (AMD EPYC)."]}